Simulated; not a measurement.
{"formula": "Zr2Rh5Pt", "space_group": "Pbam", "property": "Bader charges", "method": {"name": "r²SCAN, with Bader's analysis of the density", "program": "our DFT code", "known_error": "In our tests on over 100 crystals, our DFT code's and VASP's mean charges of an element differed by 0.01 e in the median, and by about 0.3 e at most, in perchlorates, where our DFT code's match a calculation with all the electrons."}, "notes": ["A Bader charge is not an oxidation state: in a salt it's usually smaller, and in an alloy it also counts how the atoms share the space.", "Our own script averages the atoms' charges, and gives any maximum of the density on a bond between two like atoms of a non-metal or metalloid to those atoms.", "Electrons between the atoms, as in an electride, count as an atom's unless the density has a maximum there.", "The values leave out spin–orbit coupling."], "structure": {"cell": {"a": 5.562, "b": 11.133, "c": 3.959}, "sites": [["Zr", "4g", 0.2428, 0.1275, 0], ["Rh", "2b", 0, 0, 0.5], ["Rh", "4g", 0.2475, 0.3747, 0], ["Rh", "4h", 0.0044, 0.7505, 0.5], ["Pt", "2d", 0, 0.5, 0.5]], "relaxed_in": "r²SCAN", "starting_structure": "a guess, made by putting other elements into another crystal's structure, and relaxing or resizing it with learned potentials"}, "values": {"mean_charges_e": {"Zr": 1.78, "Rh": -0.53, "Pt": -0.9}, "mean_basin_volumes_Å3": {"Zr": 11.6, "Rh": 16.2, "Pt": 18.4}}, "ground_state": {"method": "r²SCAN", "program": "our DFT code", "energy_above_hull_meV_per_atom": 0, "magnetic_order": "none"}, "run_times": {"this_property": ["Our DFT code, r²SCAN single point with Bader charges (16 atoms, 378 k-points): 14 s on 16 vCPUs (AMD EPYC)."]}}